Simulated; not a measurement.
{"series": "Adsorption of ammonia and the methylamines on bare monoclinic ZrO₂(-111)", "what_changes": "the number of methyl groups", "about": "These values are gathered from the members' own records, and the series may have further members that aren't given here. A pair of members is compared in the methods that have both. The methods disagree on it if two put it in opposite orders, each by more than any stated margin, and it's otherwise too close to tell if one is within that margin. Signs are counted likewise. A percentage is null where the mean size is within the margin. Agreement between methods doesn't show that they're right.", "quantities": [{"quantity": "adsorption energy, in eV", "methods_and_checks": ["Plane-wave PAW DFT, with one adsorbate in a periodic slab's cell. A learned potential proposed the poses, r²SCAN+rVV10 relaxed the best, and the other functionals took its lowest structure, which they relaxed again on metals and left as it was elsewhere, so another form may be lower in them. Each value is for the lowest structure found in which the adsorbate stays whole, counted from the clean slab and the free adsorbate, and is negative for binding. A member that reacted in every start, or in effect in its lowest structure, is missing. Reactions weren't searched for and no barrier was calculated, so a member with no remark on a lower product may be only metastable too. Members can also differ in their cell, as each one's coverage shows, and unlike surfaces in their slab's thickness and in how fully they're ended."], "members": [{"member": "NH3", "note": "0.8 per nm²; N bonded to the surface's Zr at 2.38 Å, hydrogen-bonded", "r²SCAN+rVV10": -1.32, "rev-vdW-DF2": -1.21, "RPBE-D3": -1.13, "HSE06-D3": -1.3, "ωB97M-V": -1.34}, {"member": "MeNH2", "note": "0.8 per nm²; N bonded to the surface's Zr at 2.38 Å, hydrogen-bonded", "r²SCAN+rVV10": -1.49, "rev-vdW-DF2": -1.36, "RPBE-D3": -1.32, "HSE06-D3": -1.51, "ωB97M-V": -1.53}, {"member": "HNMe2", "note": "0.8 per nm²; N bonded to the surface's Zr at 2.40 Å", "r²SCAN+rVV10": -1.57, "rev-vdW-DF2": -1.42, "RPBE-D3": -1.39, "HSE06-D3": -1.58, "ωB97M-V": -1.63}, {"member": "NMe3", "note": "0.8 per nm²; N bonded to the surface's Zr at 2.53 Å", "r²SCAN+rVV10": -1.46, "rev-vdW-DF2": -1.26, "RPBE-D3": -1.27, "HSE06-D3": -1.49, "ωB97M-V": -1.55}], "agreement": {"margin": 0.05, "all methods": {"on_each_member's_sign": {"agree": 4, "disagree": 0}, "on_each_pair's_order": {"agree": 4, "disagree": 0, "too_close_to_tell": 2}}, "rev-vdW-DF2 against r²SCAN+rVV10": {"on_each_member's_sign": {"agree": 4, "disagree": 0}, "on_each_pair's_order": {"agree": 4, "disagree": 0, "too_close_to_tell": 2}, "mean_difference": 0.148, "mean_absolute_difference_as_percent_of_the_mean_size": 10.1, "mean_absolute_difference_in_changes_between_members_as_percent_of_their_mean_size": 37.2}, "RPBE-D3 against r²SCAN+rVV10": {"on_each_member's_sign": {"agree": 4, "disagree": 0}, "on_each_pair's_order": {"agree": 5, "disagree": 0, "too_close_to_tell": 1}, "mean_difference": 0.183, "mean_absolute_difference_as_percent_of_the_mean_size": 12.5, "mean_absolute_difference_in_changes_between_members_as_percent_of_their_mean_size": 9.0}, "HSE06-D3 against r²SCAN+rVV10": {"on_each_member's_sign": {"agree": 4, "disagree": 0}, "on_each_pair's_order": {"agree": 5, "disagree": 0, "too_close_to_tell": 1}, "mean_difference": -0.01, "mean_absolute_difference_as_percent_of_the_mean_size": 1.4, "mean_absolute_difference_in_changes_between_members_as_percent_of_their_mean_size": 20.5}, "ωB97M-V against r²SCAN+rVV10": {"on_each_member's_sign": {"agree": 4, "disagree": 0}, "on_each_pair's_order": {"agree": 5, "disagree": 0, "too_close_to_tell": 1}, "mean_difference": -0.0525, "mean_absolute_difference_as_percent_of_the_mean_size": 3.6, "mean_absolute_difference_in_changes_between_members_as_percent_of_their_mean_size": 29.5}}}]}